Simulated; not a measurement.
{"formula": "Sr3BiAlO6", "space_group": "P2_1/c", "property": "band gap", "method": {"name": "HSE06, without phonons or spin–orbit coupling, but for the values that name the coupling", "program": "dft", "known_error": "In our tests on 56 compounds of Tl, Pb or Bi, HSE06 without spin–orbit coupling missed the measured gap by 0.5 eV on average, and was usually too wide."}, "notes": ["HSE06's band edges were sought on its k-mesh, at points where the ground state's bands lie at or near their edges, and where its own levels pointed to a narrower gap. So a place that symmetry doesn't fix is usually taken from those bands, and is only rough.", "The change that spin–orbit coupling makes to the gap is from HSE06 made self-consistent with it.", "HSE06's band edges weren't searched for again with the coupling, so its gap with that may really be narrower.", "In our tests on 16 gaps under 4 eV, HSE06 with the coupling was 0.2 eV narrower than measured on average, and it can be 1 eV narrower in an ionic crystal.", "Coordinates of k are in the reciprocal axes of the conventional cell."], "caution": "The crystal's structure or ground state is in some doubt; see the notes after the results.", "values": {"band_gap_eV": 3.08, "gap_type": "indirect", "valence_top_at": "Γ", "conduction_bottom_at": "near k = (0.48, 0.19, −0.03)", "least_direct_gap_eV": 3.75, "least_direct_gap_at": "zone-boundary point k = (0.5, 0, 0)", "band_gap_with_spin_orbit_eV": 2.81, "least_direct_gap_with_spin_orbit_eV": 3.46}, "structure": {"cell": {"a": 5.231, "b": 23.745, "c": 7.386, "beta": 134.68}, "sites": [["Sr", "4e", 0.2296, 0.1741, 0.2257], ["Sr", "4e", 0.2335, 0.1748, 0.7282], ["Sr", "4e", 0.2569, 0.5589, 0.2618], ["Bi", "4e", 0.2587, 0.5591, 0.7483], ["Al", "4e", 0.2685, 0.7397, 0.2721], ["O", "4e", 0.1585, 0.0628, 0.1522], ["O", "4e", 0.2309, 0.2496, 0.9775], ["O", "4e", 0.2662, 0.6605, 0.2693], ["O", "4e", 0.2687, 0.7497, 0.5223], ["O", "4e", 0.2804, 0.6464, 0.782], ["O", "4e", 0.3229, 0.0519, 0.7415]], "relaxed_in": "r²SCAN", "starting_structure": "a guess, made by putting other elements into another crystal's structure, and relaxing or resizing it with learned potentials"}, "ground_state": {"method": "r²SCAN", "program": "dft", "energy_above_hull_meV_per_atom": 0, "band_gap_eV": 2.18, "band_gap_with_spin_orbit_eV": 1.88, "magnetic_order": "none"}, "notes_on_the_results": {"notes": ["The remaining notes are on the crystal's structure and ground state.", "The ground state's band edges weren't searched for again with spin–orbit coupling, so its gap with that may be too wide."]}, "run_times": {"this_property": ["HSE06 single point with band energies, 2 runs (44 atoms): 28 s (12 k-points, bands at 1 k-point) and 53 s (18 k-points, bands at 9 k-points) on 32 vCPUs (AMD EPYC).", "HSE06+SOC single point with band energies (44 atoms, 12 k-points, bands at 1 k-point): 3.6 min on 32 vCPUs (AMD EPYC).", "Together these used 2.6 vCPU-hours."]}}